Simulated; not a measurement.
{"material": "Pmc2₁ ScAlN₂(010) [wurtzite (10-10)] on I-42m Zr₃GeO₈(001)", "family": "junctions of semiconductors and insulators", "design": {"substrate": "Zr3GeO8", "film": "ScAlN2", "fit": 1}, "method": "One abrupt interface between two stoichiometric slabs in vacuum, at 0 K, with the film strained to the substrate. Indices are on the axes of each space group's standard setting. Each crystal was relaxed beforehand in r²SCAN+rVV10 in VASP. The learned potential PET-MAD ranked its faces and endings, and with D3 chose the arrangement, and but for magnetic metals and some other magnets set the film's thinning and inner displacements and each slab's far face, which DFT holds as they are. r²SCAN+rVV10 in our DFT code (PAW, 480 eV, dipole correction) relaxed up to 6 Å on each side of the interface, and the same atoms of each slab alone, for up to three pairs of endings. The values are those of the pair with the highest work of separation less the cost of its two cuts, which is the potential's less what the bare slabs gain in DFT. Band edges are those of the unstrained bulk crystals in HSE06, plus any spin–orbit shift from r²SCAN in VASP, lined up by the atoms' potentials in each slab's middle, and followed to the interface along any field there.", "check_against_measurements": {"summary": "The valence offsets were compared with published measurements on 103 pairs, whatever face was measured, and the conduction offsets on 40, many of them derived from measured gaps. They were 0.91 and 0.93 eV off (root mean square). Half of the valence offsets were within 0.38 eV, but 19 missed by over 1 eV, and the worst by 3.9 eV. Sorted afterwards, those with a face that is said to be made neutral by a partly filled plane, or with a warning of a field, did no better than predicting no change, and those with a gap of over 6 eV were about 1.2 eV off. The work and the dipole are unchecked. About a fifth of the library was added after this comparison: most of its magnets, ordered alloys and semimetals, every crystal of over 24 atoms, and those with Pr, Nd or a noble gas.", "properties": {"valence offset": {"bar": "missed, with a mean error in a change of 0.92 eV, against a bar of 0.35 and 1.76 for predicting no change", "least_change_taken_as_resolved": "0.95 eV"}, "conduction offset": {"bar": "missed, with a mean error in a change of 0.70 eV, against a bar of 0.35 and 1.42 for predicting no change", "least_change_taken_as_resolved": "0.95 eV"}}}, "known_limit": "Our DFT code often warns that a k-mesh, which is shifted off Γ, lacks the crystal's symmetry. For 107 bulk crystals with that warning, the HSE06 gaps were within 0.1 eV of VASP's. Its effect on the slabs is untested.", "warnings": ["Under this face, ScAlN₂'s ordered cell has planes with unlike shares of Sc and Al, where a random alloy's are alike. So its bare levels and the values belong to this ordering and ending, and needn't be the alloy's.", "ScAlN₂ is a small ordered cell, which stands for a crystal whose mixed atoms are usually disordered. Its gap and band edges may differ from a random one's by a few tenths of an eV.", "Nothing tests how far the two crystals would react in time, or whether this interface could be grown. Other faces, endings or oxygen contents can give very different values."], "substrate": {"formula": "Zr3GeO8", "space_group": "I-42m", "lattice_lengths_A": [5.009, 5.009, 10.454], "face": "(001)", "cells_in_the_ending": 1, "outer_planes_before_relaxing": "O₂, Zr₂ at 1.0 Å, O₂ at 1.9 Å, O₂ at 2.6 Å", "on_the_relaxed_bare_face": "each element's outermost atom lies at a depth of 0.0 Å for O, 0.9 Å for Zr and 3.6 Å for Ge", "hse06_gap_eV": 5.72, "r2scan_rvv10_gap_without_spin_orbit_coupling_eV": 4.58, "spin_orbit_coupling_included": true, "bare_ionisation_energy_eV": 8.82, "bare_electron_affinity_eV": 3.1}, "film": {"formula": "ScAlN2", "space_group": "Pmc2_1", "lattice_lengths_A": [3.322, 5.916, 4.934], "face": "(010)", "cells_in_the_ending": 1, "outer_planes_before_relaxing": "ScN, AlN at 1.0 Å, AlN at 2.8 Å", "on_the_relaxed_bare_face": "each element's outermost atom lies at a depth of 0.0 Å for Sc, 0.0 Å for N and 0.9 Å for Al", "note": "The lattice lengths are the unstrained crystal's, and the bare levels the strained film's.", "hse06_gap_eV": 4.21, "r2scan_rvv10_gap_without_spin_orbit_coupling_eV": 3.37, "spin_orbit_coupling_included": false, "bare_ionisation_energy_eV": 4.52, "bare_electron_affinity_eV": 0.31}, "fit": "3 cells of ScAlN₂(010) on 2 of Zr₃GeO₈(001), with [001] along [100], in 50.2 Å² and 192 atoms; the film is strained by +1.5% and +0.5% in the plane and −1.0% along its normal", "values": {"valence_offset_eV": 2.24, "conduction_offset_eV": 0.73, "work_of_separation_J_per_m2": 2.07, "shortest_distance_across_A": 2.05, "interface_dipole_eV": -2.06, "alignment": "staggered (type II), with the lower conduction edge in Zr₃GeO₈ and the higher valence edge in ScAlN₂"}, "standard_errors": {}, "definitions": {"valence_offset_eV": "The film's valence edge less the substrate's.", "conduction_offset_eV": "The film's conduction edge less the substrate's.", "work_of_separation_J_per_m2": "The energy to part the interface into two relaxed slabs, with the film still strained.", "shortest_distance_across_A": "The shortest distance between an atom of the substrate and one of the film.", "interface_dipole_eV": "How far joining raises the film's levels against the substrate's, from where a common vacuum level puts them."}, "search": ["the learned potential PET-MAD, with D3's dispersion, relaxed 32 placings of 2 pairs of endings, and has a work of separation of 2.19 J/m² for this one", "Zr₃GeO₈ ends, before relaxing and in one cell of its face, in O₂, Zr₂ at 1.0 Å, O₂ at 1.9 Å, O₂ at 2.6 Å", "ScAlN₂ ends, before relaxing and in one cell of its face, in ScN, AlN at 1.0 Å, AlN at 2.8 Å", "ScAlN₂'s indices are on its ordered cell's axes, and its (010) is the (10-10) face of its parent wurtzite"], "other_endings": ["in the same DFT with Zr₃GeO₈ ending in O₂, ZrGe at 0.9 Å, O₂ at 1.9 Å, O₂ at 2.6 Å, which ranks 0.20 J/m² behind: valence offset +2.45 eV, conduction offset +0.94 eV, dipole −1.69 eV and work of separation 1.88 J/m², with a bare ionisation energy of 8.66 eV for Zr₃GeO₈ and Sc–O nearest across (its joined cell's furthest atom, of N, moved 0.49 Å)"], "bonding": "shortest distance across 2.05 Å (Sc–O, the film's atom first); contacts within 1.17 times their covalent radii and 0.7 Å of both atoms' shortest: Sc–O 10.0 per nm² at 2.05–2.40 Å, N–Zr 4.0 per nm² at 2.21–2.23 Å", "structure": {"cell_A": [[5.009, 0.0, 0.0], [0.0, 10.018, 0.0], [0.0, 0.0, 57.6]], "symbols": "O O Zr Ge O O O O Zr Zr O O O O Zr Ge O O O O Zr Zr O O O O Zr Ge O O O O Zr Zr O O O O Zr Ge O O O O Zr Zr O O O O Zr Ge O O O O Zr Zr O O O O Zr Ge O O O O Zr Zr O O O O Zr Ge O O O O Zr Zr O O O O Zr Ge O O O O Zr Zr O O Sc N Al N N Al N Sc Sc N Al N N Al N Sc Sc N Al N N Al N Sc Sc N Al N N Al N Sc Sc N Al N N Al N Sc Sc N Al N N Al N Sc Sc N Al N N Al N Sc Sc N Al N N Al N Sc Sc N Al N N Al N Sc Sc N Al N N Al N Sc Sc N Al N N Al N Sc Sc N Al N N Al N Sc", "substrate_atoms": 96, "positions_from_the_learned_potential_A": [[3.66, 3.67, 7.21], [1.33, 1.34, 7.21], [5.0, 0.0, 8.15], [2.5, 2.51, 7.92], [3.58, 1.42, 8.88], [1.42, 3.58, 8.88], [0.96, 0.97, 9.81], [4.04, 4.04, 9.81], [5.01, 2.51, 10.7], [2.5, 0.0, 10.7], [3.48, 1.53, 11.63], [1.53, 3.48, 11.63], [1.07, 1.07, 12.4], [3.94, 3.94, 12.4], [2.5, 2.5, 13.33], [0.0, 0.0, 13.33], [1.07, 3.94, 14.27], [3.94, 1.07, 14.27], [3.49, 3.49, 14.99], [1.52, 1.52, 14.99], [2.5, 0.0, 15.95], [0.0, 2.5, 15.95], [0.99, 4.02, 16.9], [4.02, 0.99, 16.9], [3.57, 3.57, 17.62], [1.44, 1.44, 17.62], [0.0, 0.0, 18.56], [2.5, 2.5, 18.56], [3.57, 1.44, 19.5], [1.44, 3.57, 19.5], [0.99, 0.99, 20.22], [4.02, 4.02, 20.22], [0.0, 2.5, 21.17], [2.5, 0.0, 21.17], [3.5, 1.54, 22.12], [1.51, 3.47, 22.12], [1.18, 1.02, 22.9], [3.85, 3.98, 22.9], [2.51, 2.5, 23.8], [0.0, 0.0, 23.74], [0.93, 3.75, 24.6], [4.12, 1.28, 24.58], [3.33, 3.59, 25.68], [1.71, 1.36, 25.7], [2.41, 0.02, 27.03], [0.02, 2.49, 26.12], [0.77, 3.92, 27.3], [4.27, 1.07, 27.3], [3.66, 8.68, 7.21], [1.33, 6.35, 7.21], [5.0, 5.01, 8.15], [2.5, 7.51, 7.92], [3.58, 6.43, 8.88], [1.42, 8.59, 8.88], [0.96, 5.97, 9.81], [4.04, 9.05, 9.81], [5.01, 7.52, 10.7], [2.5, 5.01, 10.7], [3.48, 6.54, 11.63], [1.53, 8.49, 11.63], [1.07, 6.08, 12.4], [3.94, 8.95, 12.4], [2.5, 7.51, 13.33], [0.0, 5.01, 13.33], [1.07, 8.95, 14.27], [3.94, 6.08, 14.27], [3.49, 8.5, 14.99], [1.52, 6.53, 14.99], [2.5, 5.01, 15.95], [0.0, 7.51, 15.95], [0.99, 9.03, 16.9], [4.02, 5.99, 16.9], [3.57, 8.58, 17.62], [1.44, 6.44, 17.62], [0.0, 5.01, 18.56], [2.5, 7.51, 18.56], [3.57, 6.44, 19.5], [1.44, 8.58, 19.5], [0.99, 5.99, 20.22], [4.02, 9.03, 20.22], [0.0, 7.51, 21.17], [2.5, 5.01, 21.17], [3.5, 6.55, 22.15], [1.5, 8.48, 22.14], [1.15, 6.04, 22.92], [3.84, 9.0, 22.91], [2.49, 7.52, 23.85], [5.01, 5.01, 23.75], [0.9, 8.79, 24.65], [4.06, 6.2, 24.67], [3.31, 8.64, 25.71], [1.67, 6.42, 25.69], [2.55, 5.0, 26.88], [4.98, 7.53, 26.14], [0.73, 8.81, 27.5], [4.27, 6.19, 27.5], [2.21, 1.11, 50.39], [0.18, 1.1, 50.37], [4.73, 2.77, 49.56], [2.81, 2.77, 49.42], [0.29, 2.78, 47.75], [2.17, 2.78, 47.64], [2.59, 1.11, 46.75], [4.75, 1.11, 46.71], [2.25, 1.1, 44.64], [0.08, 1.11, 44.6], [4.67, 2.77, 43.69], [2.79, 2.77, 43.57], [0.29, 2.77, 41.93], [2.17, 2.77, 41.81], [2.59, 1.1, 40.9], [4.75, 1.1, 40.86], [2.25, 1.1, 38.79], [0.08, 1.11, 38.75], [4.67, 2.77, 37.83], [2.79, 2.77, 37.71], [0.29, 2.77, 36.07], [2.17, 2.77, 35.95], [2.59, 1.1, 35.04], [4.75, 1.1, 35.0], [2.24, 1.15, 32.93], [0.07, 1.14, 32.9], [4.67, 2.79, 31.93], [2.8, 2.77, 31.75], [0.29, 2.82, 30.16], [2.18, 2.79, 29.96], [2.25, 0.98, 29.06], [4.99, 1.03, 29.21], [2.21, 4.44, 50.39], [0.18, 4.44, 50.37], [4.73, 6.11, 49.56], [2.81, 6.11, 49.42], [0.29, 6.11, 47.75], [2.17, 6.12, 47.64], [2.59, 4.45, 46.75], [4.75, 4.45, 46.71], [2.25, 4.44, 44.64], [0.08, 4.44, 44.6], [4.67, 6.11, 43.69], [2.79, 6.11, 43.57], [0.29, 6.11, 41.93], [2.17, 6.11, 41.81], [2.59, 4.44, 40.9], [4.75, 4.44, 40.86], [2.25, 4.44, 38.79], [0.08, 4.44, 38.75], [4.67, 6.11, 37.83], [2.79, 6.11, 37.71], [0.29, 6.11, 36.07], [2.17, 6.11, 35.95], [2.59, 4.44, 35.04], [4.75, 4.44, 35.0], [2.26, 4.41, 32.91], [0.1, 4.42, 32.9], [4.7, 6.1, 32.01], [2.83, 6.09, 31.9], [0.38, 6.11, 30.28], [2.26, 6.16, 30.11], [2.69, 4.51, 29.07], [4.86, 4.55, 29.08], [2.21, 7.78, 50.39], [0.18, 7.78, 50.37], [4.73, 9.45, 49.56], [2.81, 9.45, 49.42], [0.29, 9.45, 47.75], [2.17, 9.45, 47.64], [2.59, 7.78, 46.75], [4.75, 7.78, 46.71], [2.25, 7.78, 44.64], [0.08, 7.78, 44.6], [4.67, 9.45, 43.69], [2.79, 9.45, 43.57], [0.29, 9.45, 41.93], [2.17, 9.45, 41.81], [2.59, 7.78, 40.9], [4.75, 7.78, 40.86], [2.25, 7.78, 38.79], [0.08, 7.78, 38.75], [4.67, 9.45, 37.83], [2.79, 9.45, 37.71], [0.29, 9.45, 36.07], [2.17, 9.45, 35.95], [2.59, 7.78, 35.04], [4.75, 7.78, 35.0], [2.25, 7.77, 32.95], [0.09, 7.77, 32.93], [4.65, 9.45, 32.06], [2.77, 9.48, 31.95], [0.26, 9.4, 30.35], [2.14, 9.38, 30.19], [2.72, 7.83, 29.36], [4.77, 7.76, 29.2]], "relaxed_positions_A": [[3.66, 3.67, 7.21], [1.33, 1.34, 7.21], [5.0, 0.0, 8.15], [2.5, 2.51, 7.92], [3.58, 1.42, 8.88], [1.42, 3.58, 8.88], [0.96, 0.97, 9.81], [4.04, 4.04, 9.81], [5.01, 2.51, 10.7], [2.5, 0.0, 10.7], [3.48, 1.53, 11.63], [1.53, 3.48, 11.63], [1.07, 1.07, 12.4], [3.94, 3.94, 12.4], [2.5, 2.5, 13.33], [0.0, 0.0, 13.33], [1.07, 3.94, 14.27], [3.94, 1.07, 14.27], [3.49, 3.49, 14.99], [1.52, 1.52, 14.99], [2.5, 0.0, 15.95], [0.0, 2.5, 15.95], [0.99, 4.02, 16.9], [4.02, 0.99, 16.9], [3.57, 3.57, 17.62], [1.44, 1.44, 17.62], [0.0, 0.0, 18.56], [2.5, 2.5, 18.56], [3.57, 1.44, 19.5], [1.44, 3.57, 19.5], [0.99, 0.99, 20.22], [4.02, 4.02, 20.22], [0.0, 2.5, 21.17], [2.5, 0.0, 21.17], [3.5, 1.54, 22.1], [1.52, 3.47, 22.1], [1.17, 1.01, 22.88], [3.86, 3.98, 22.89], [2.52, 2.49, 23.81], [0.0, -0.0, 23.74], [0.93, 3.75, 24.59], [4.12, 1.28, 24.56], [3.34, 3.59, 25.67], [1.71, 1.36, 25.69], [2.4, 0.02, 27.05], [0.03, 2.48, 26.12], [0.77, 3.91, 27.29], [4.28, 1.06, 27.28], [3.66, 8.68, 7.21], [1.33, 6.35, 7.21], [5.0, 5.01, 8.15], [2.5, 7.51, 7.92], [3.58, 6.43, 8.88], [1.42, 8.59, 8.88], [0.96, 5.97, 9.81], [4.04, 9.05, 9.81], [5.01, 7.52, 10.7], [2.5, 5.01, 10.7], [3.48, 6.54, 11.63], [1.53, 8.49, 11.63], [1.07, 6.08, 12.4], [3.94, 8.95, 12.4], [2.5, 7.51, 13.33], [0.0, 5.01, 13.33], [1.07, 8.95, 14.27], [3.94, 6.08, 14.27], [3.49, 8.5, 14.99], [1.52, 6.53, 14.99], [2.5, 5.01, 15.95], [0.0, 7.51, 15.95], [0.99, 9.03, 16.9], [4.02, 5.99, 16.9], [3.57, 8.58, 17.62], [1.44, 6.44, 17.62], [0.0, 5.01, 18.56], [2.5, 7.51, 18.56], [3.57, 6.44, 19.5], [1.44, 8.58, 19.5], [0.99, 5.99, 20.22], [4.02, 9.03, 20.22], [0.0, 7.51, 21.17], [2.5, 5.01, 21.17], [3.5, 6.55, 22.13], [1.5, 8.48, 22.12], [1.15, 6.04, 22.9], [3.85, 9.0, 22.89], [2.5, 7.53, 23.86], [5.01, 5.0, 23.76], [0.9, 8.78, 24.63], [4.06, 6.2, 24.66], [3.31, 8.63, 25.68], [1.66, 6.42, 25.67], [2.54, 4.99, 26.88], [4.97, 7.52, 26.14], [0.73, 8.81, 27.49], [4.26, 6.18, 27.48], [2.21, 1.11, 50.39], [0.18, 1.11, 50.38], [4.73, 2.78, 49.57], [2.81, 2.78, 49.42], [0.3, 2.78, 47.76], [2.17, 2.78, 47.64], [2.6, 1.11, 46.75], [4.76, 1.11, 46.71], [2.26, 1.11, 44.65], [0.09, 1.11, 44.61], [4.68, 2.78, 43.7], [2.8, 2.78, 43.58], [0.29, 2.78, 41.93], [2.17, 2.78, 41.81], [2.6, 1.11, 40.9], [4.76, 1.11, 40.86], [2.26, 1.11, 38.79], [0.09, 1.11, 38.75], [4.68, 2.78, 37.84], [2.8, 2.78, 37.72], [0.29, 2.78, 36.07], [2.17, 2.78, 35.95], [2.6, 1.11, 35.04], [4.76, 1.11, 35.0], [2.24, 1.16, 32.93], [0.08, 1.15, 32.9], [4.67, 2.8, 31.93], [2.79, 2.78, 31.75], [0.27, 2.82, 30.15], [2.17, 2.8, 29.97], [2.25, 0.98, 29.04], [4.96, 1.04, 29.22], [2.21, 4.45, 50.39], [0.18, 4.45, 50.38], [4.73, 6.12, 49.57], [2.81, 6.12, 49.42], [0.3, 6.12, 47.76], [2.17, 6.12, 47.64], [2.6, 4.45, 46.75], [4.76, 4.45, 46.71], [2.26, 4.45, 44.65], [0.09, 4.45, 44.61], [4.68, 6.12, 43.7], [2.8, 6.12, 43.58], [0.29, 6.12, 41.93], [2.17, 6.12, 41.81], [2.6, 4.45, 40.9], [4.76, 4.45, 40.86], [2.26, 4.45, 38.79], [0.09, 4.45, 38.75], [4.68, 6.12, 37.84], [2.8, 6.12, 37.72], [0.29, 6.12, 36.07], [2.17, 6.12, 35.95], [2.6, 4.45, 35.04], [4.76, 4.45, 35.0], [2.26, 4.42, 32.91], [0.11, 4.43, 32.9], [4.7, 6.1, 32.01], [2.82, 6.1, 31.9], [0.37, 6.11, 30.27], [2.25, 6.18, 30.11], [2.69, 4.51, 29.05], [4.86, 4.56, 29.08], [2.21, 7.79, 50.39], [0.18, 7.79, 50.38], [4.73, 9.46, 49.57], [2.81, 9.46, 49.42], [0.3, 9.46, 47.76], [2.17, 9.46, 47.64], [2.6, 7.79, 46.75], [4.76, 7.79, 46.71], [2.26, 7.79, 44.65], [0.09, 7.79, 44.61], [4.68, 9.46, 43.7], [2.8, 9.46, 43.58], [0.29, 9.46, 41.93], [2.17, 9.46, 41.81], [2.6, 7.79, 40.9], [4.76, 7.79, 40.86], [2.26, 7.79, 38.79], [0.09, 7.79, 38.75], [4.68, 9.46, 37.84], [2.8, 9.46, 37.72], [0.29, 9.46, 36.07], [2.17, 9.46, 35.95], [2.6, 7.79, 35.04], [4.76, 7.79, 35.0], [2.25, 7.77, 32.96], [0.1, 7.78, 32.93], [4.65, 9.46, 32.07], [2.77, 9.49, 31.95], [0.25, 9.42, 30.34], [2.13, 9.39, 30.19], [2.72, 7.84, 29.34], [4.77, 7.77, 29.21]], "largest_force_eV_per_A": 0.045}, "run_times": ["structure search with the learned potential PET-MAD and D3 (192 atoms): 515 s on 16 vCPUs (AMD EPYC).", "r²SCAN+rVV10 potentials and edges of a bulk crystal in our DFT code, 2 runs (8 to 12 atoms): 4 to 9 s each on 16 vCPUs (AMD EPYC, Intel Xeon).", "HSE06 band edges of a bulk crystal in our DFT code, 2 runs (8 to 12 atoms): 5 to 13 s each on 16 vCPUs (AMD EPYC).", "r²SCAN+rVV10 relaxation of a slab in our DFT code, 5 runs (96 to 192 atoms): 64 to 837 s each on 16 vCPUs (Intel Xeon).", "r²SCAN+rVV10 single point of a slab in our DFT code, 5 runs (96 to 192 atoms): 37 to 226 s each on 16 vCPUs (AMD EPYC, Intel Xeon)."]}